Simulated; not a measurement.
{"series": "The (32-52) twin boundary in WC type crystals", "what_changes": "the crystal", "about": "These values are gathered from the members' own records, and the series may have further members that aren't given here. A pair of members is compared in the methods that have both. The methods disagree on it if two put it in opposite orders, each by more than any stated margin, and it's otherwise too close to tell if one is within that margin. Signs are counted likewise. A percentage is null where the mean size is within the margin. Agreement between methods doesn't show that they're right.", "quantities": [{"quantity": "the boundary's energy, in J/m²", "methods_and_checks": ["DFT at 0 K in the DFT code, on the lowest form that a search with potentials found, but for any that was set aside. r²SCAN relaxed it, and PBEsol and RPBE are single points, scaled to their own bulk volumes. The boundary has the crystal's own composition. The parted faces keep the boundary's repeat, with no larger reconstruction, and may keep part of the boundary. A larger repeat or a further search may find a weaker cut. Our energies of conducting compounds' boundaries have no lab check, as we found no usable measurement."], "members": [{"member": "MoP", "r²SCAN": 1.686, "PBEsol": 1.694, "RPBE": 1.513}, {"member": "TaN", "r²SCAN": 2.85, "PBEsol": 2.824, "RPBE": 2.442}, {"member": "WC", "r²SCAN": 3.666, "PBEsol": 3.704, "RPBE": 3.37}], "agreement": {"margin": 0.02, "all methods": {"on_each_member's_sign": {"agree": 3, "disagree": 0}, "on_each_pair's_order": {"agree": 3, "disagree": 0}}, "PBEsol against r²SCAN": {"on_each_member's_sign": {"agree": 3, "disagree": 0}, "on_each_pair's_order": {"agree": 3, "disagree": 0}, "mean_difference": 0.00667, "mean_absolute_difference_as_percent_of_the_mean_size": 0.9, "mean_absolute_difference_in_changes_between_members_as_percent_of_their_mean_size": 3.2}, "RPBE against r²SCAN": {"on_each_member's_sign": {"agree": 3, "disagree": 0}, "on_each_pair's_order": {"agree": 3, "disagree": 0}, "mean_difference": -0.292, "mean_absolute_difference_as_percent_of_the_mean_size": 10.7, "mean_absolute_difference_in_changes_between_members_as_percent_of_their_mean_size": 11.9}}}, {"quantity": "the work of separation, in J/m²", "methods_and_checks": ["DFT at 0 K in the DFT code, on the lowest form that a search with potentials found, but for any that was set aside. r²SCAN relaxed it, and PBEsol and RPBE are single points, scaled to their own bulk volumes. The boundary has the crystal's own composition. The parted faces keep the boundary's repeat, with no larger reconstruction, and may keep part of the boundary. A larger repeat or a further search may find a weaker cut. Our energies of conducting compounds' boundaries have no lab check, as we found no usable measurement."], "members": [{"member": "MoP", "r²SCAN": 3.16, "PBEsol": 3.56, "RPBE": 2.55}, {"member": "TaN", "r²SCAN": 4.11, "PBEsol": 4.33, "RPBE": 3.34}, {"member": "WC", "r²SCAN": 5.18, "PBEsol": 5.49, "RPBE": 4.38}], "agreement": {"margin": 0.04, "all methods": {"on_each_member's_sign": {"agree": 3, "disagree": 0}, "on_each_pair's_order": {"agree": 3, "disagree": 0}}, "PBEsol against r²SCAN": {"on_each_member's_sign": {"agree": 3, "disagree": 0}, "on_each_pair's_order": {"agree": 3, "disagree": 0}, "mean_difference": 0.31, "mean_absolute_difference_as_percent_of_the_mean_size": 7.5, "mean_absolute_difference_in_changes_between_members_as_percent_of_their_mean_size": 8.9}, "RPBE against r²SCAN": {"on_each_member's_sign": {"agree": 3, "disagree": 0}, "on_each_pair's_order": {"agree": 3, "disagree": 0}, "mean_difference": -0.727, "mean_absolute_difference_as_percent_of_the_mean_size": 17.5, "mean_absolute_difference_in_changes_between_members_as_percent_of_their_mean_size": 9.4}}}, {"quantity": "the excess volume, in Å³/Å²", "methods_and_checks": ["DFT at 0 K in the DFT code, on the lowest form that a search with potentials found, but for any that was set aside. r²SCAN relaxed it, and PBEsol and RPBE are single points, scaled to their own bulk volumes. The boundary has the crystal's own composition. The parted faces keep the boundary's repeat, with no larger reconstruction, and may keep part of the boundary. A larger repeat or a further search may find a weaker cut. Our energies of conducting compounds' boundaries have no lab check, as we found no usable measurement."], "members": [{"member": "MoP", "r²SCAN": 0.22}, {"member": "TaN", "r²SCAN": 0.41}, {"member": "WC", "r²SCAN": 0.29}]}]}